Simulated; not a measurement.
{"material": "amorphous Si₅₄Mg₃₀Al₁₆ oxide", "family": "silicate, aluminate and oxynitride glasses", "design": {"Al": 16, "Mg": 30, "Sr": 0, "La": 0, "Y": 0, "Sc": 0, "Ta": 0, "Ti": 0, "nitrogen": 0}, "nominal_atomic_percent": {"Si": 20.61, "Mg": 11.45, "Al": 6.11, "O": 61.83}, "method": "One small cell of this glass, which a learned potential quenched from the melt. r²SCAN in the DFT code relaxed the atoms without spin, in a cell whose volume the potential had set, and HSE06 was run on the result. A gap lies between a cell's highest filled and lowest empty levels at Γ, so tail and defect states count. The formation energy is from the elements' crystals and O₂ and N₂ molecules, with no correction. The quench is many orders of magnitude faster than any real melt's, and the glass has no hydrogen or pores, so a deposited film may be denser or lighter. This composition may crystallise or unmix when it is really melted.", "check_against_measurements": "None of these values has been checked against measurements.", "atoms_in_the_cell": {"Al": 6, "Mg": 9, "O": 50, "Si": 16}, "shows_crystalline_order": false, "formation_energy_ev_per_atom": -2.957, "r2scan_gap_ev": 4.623, "hse06_gap_ev": 5.741, "relaxation": {"converged": true, "steps": 6, "energy_change_ev": -0.067, "largest_force_left_ev_per_angstrom": 0.015}, "structure_from_the_learned_potential": {"cubic_cell_side_angstrom": 10.21, "positions_angstrom": {"Al": [[4.871, 9.356, 0.333], [9.585, 5.371, 4.343], [8.093, 9.231, 5.536], [0.772, 10.103, 4.396], [5.857, 9.365, 3.178], [0.125, 8.101, 2.276]], "Mg": [[6.786, 5.902, 6.292], [8.141, 1.166, 7.975], [10.023, 3.701, 9.419], [1.925, 6.945, 4.023], [9.429, 5.007, 1.778], [5.04, 5.806, 3.117], [5.951, 7.185, 8.997], [1.977, 2.32, 4.754], [8.046, 9.324, 0.817]], "O": [[3.465, 1.958, 8.507], [7.249, 9.784, 6.981], [6.104, 7.575, 3.195], [4.548, 9.967, 6.571], [5.237, 3.654, 9.41], [9.033, 5.284, 10.147], [7.099, 0.007, 4.295], [0.655, 1.447, 3.445], [9.681, 9.775, 5.445], [0.709, 3.372, 6.015], [8.1, 5.714, 3.277], [1.113, 9.36, 8.925], [2.279, 0.321, 5.28], [3.563, 3.252, 4.591], [0.714, 5.915, 5.411], [5.587, 5.054, 4.868], [5.281, 4.488, 1.745], [9.98, 7.24, 8.736], [3.317, 2.788, 0.784], [2.882, 5.379, 6.46], [3.146, 7.916, 5.597], [7.513, 6.227, 8.077], [6.084, 2.437, 4.498], [10.006, 3.873, 3.536], [8.438, 2.013, 5.607], [7.789, 7.532, 5.13], [5.578, 9.19, 8.92], [4.438, 7.642, 0.383], [6.132, 9.757, 1.495], [9.027, 2.876, 7.883], [2.468, 7.367, 8.079], [0.273, 6.391, 2.826], [6.028, 1.41, 8.141], [3.349, 5.3, 0.153], [9.889, 3.059, 1.196], [1.232, 8.725, 3.465], [8.288, 1.903, 2.967], [8.56, 8.304, 2.646], [5.009, 6.836, 7.249], [8.599, 4.668, 5.766], [3.253, 6.586, 2.547], [5.101, 3.359, 6.776], [3.532, 0.198, 0.311], [8.935, 0.416, 9.546], [7.682, 7.623, 10.133], [1.249, 1.426, 9.975], [0.852, 4.803, 8.115], [10.183, 9.425, 1.086], [1.736, 7.357, 0.408], [4.36, 9.626, 3.947]], "Si": [[8.572, 6.558, 9.26], [4.91, 2.656, 8.192], [5.022, 3.547, 5.131], [1.303, 4.914, 6.612], [3.197, 6.721, 0.928], [0.266, 0.095, 9.944], [3.454, 6.857, 6.892], [2.89, 1.564, 10.017], [9.231, 3.29, 6.342], [1.255, 7.755, 9.063], [5.767, 10.062, 7.598], [7.666, 7.242, 3.497], [7.457, 1.652, 4.323], [9.811, 2.496, 2.698], [4.346, 4.051, 0.551], [3.574, 9.53, 5.326]]}}, "structure_relaxed_by_dft": {"cubic_cell_side_angstrom": 10.21, "positions_angstrom": {"Al": [[4.85, 9.331, 0.337], [9.564, 5.379, 4.353], [8.095, 9.244, 5.545], [0.781, 10.099, 4.403], [5.852, 9.383, 3.175], [0.102, 8.115, 2.291]], "Mg": [[6.809, 5.906, 6.294], [8.155, 1.184, 7.962], [10.047, 3.729, 9.418], [1.911, 6.929, 3.977], [9.399, 5.001, 1.774], [5.052, 5.791, 3.109], [5.955, 7.167, 9.006], [2.007, 2.329, 4.76], [8.033, 9.313, 0.798]], "O": [[3.467, 1.927, 8.512], [7.267, 9.772, 7.014], [6.095, 7.588, 3.202], [4.577, 9.951, 6.551], [5.221, 3.658, 9.407], [9.04, 5.288, 10.138], [7.079, 0.025, 4.321], [0.668, 1.465, 3.47], [9.683, 9.784, 5.447], [0.72, 3.385, 6.001], [8.079, 5.736, 3.303], [1.15, 9.362, 8.939], [2.288, 0.316, 5.297], [3.583, 3.273, 4.537], [0.709, 5.93, 5.392], [5.575, 5.073, 4.889], [5.268, 4.471, 1.751], [9.971, 7.273, 8.74], [3.325, 2.759, 0.78], [2.879, 5.378, 6.437], [3.165, 7.907, 5.58], [7.52, 6.219, 8.078], [6.106, 2.475, 4.503], [9.977, 3.891, 3.529], [8.443, 2.016, 5.63], [7.787, 7.545, 5.147], [5.582, 9.19, 8.931], [4.457, 7.605, 0.387], [6.122, 9.758, 1.489], [9.048, 2.89, 7.893], [2.469, 7.361, 8.06], [0.255, 6.405, 2.797], [6.033, 1.415, 8.13], [3.337, 5.273, 0.151], [9.895, 3.048, 1.202], [1.222, 8.726, 3.468], [8.31, 1.885, 2.981], [8.542, 8.337, 2.676], [5.006, 6.821, 7.265], [8.602, 4.673, 5.787], [3.261, 6.567, 2.537], [5.053, 3.352, 6.771], [3.505, 0.166, 0.32], [8.948, 0.391, 9.519], [7.683, 7.609, 10.137], [1.238, 1.426, 9.972], [0.848, 4.826, 8.097], [10.171, 9.415, 1.079], [1.751, 7.337, 0.388], [4.341, 9.634, 3.927]], "Si": [[8.579, 6.563, 9.256], [4.896, 2.651, 8.193], [5.017, 3.565, 5.129], [1.294, 4.936, 6.597], [3.193, 6.696, 0.919], [0.272, 0.08, 9.936], [3.457, 6.846, 6.883], [2.88, 1.538, 10.02], [9.247, 3.297, 6.349], [1.264, 7.75, 9.058], [5.774, 10.062, 7.606], [7.652, 7.264, 3.514], [7.466, 1.67, 4.339], [9.822, 2.504, 2.712], [4.339, 4.034, 0.562], [3.581, 9.523, 5.32]]}}, "run_times": ["a learned potential's quench at 7 K/ps in LAMMPS, 4 melts to a run, 4 runs (398 to 401 atoms): 3,925 to 5,090 s each on 4 vCPUs (AMD EPYC).", "a learned potential's quench of 6 small cells in LAMMPS (79 atoms): 285 s on 4 vCPUs (AMD EPYC).", "r²SCAN relaxation, 6 runs (79 to 81 atoms): 26 to 62 s each on 16 vCPUs (Intel Xeon).", "r²SCAN single point, 6 runs (79 to 81 atoms): 8 to 13 s each on 16 vCPUs (Intel Xeon).", "HSE06 single point, 6 runs (79 to 81 atoms): 21 to 46 s each on 16 vCPUs (Intel Xeon)."]}